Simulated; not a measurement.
{"material": "I4/mmm SnF₄(001) on I4₁/amd YPO₄(110)", "family": "junctions of semiconductors and insulators", "design": {"substrate": "YPO4", "film": "SnF4", "fit": 1}, "method": "One abrupt interface between two stoichiometric slabs in vacuum, at 0 K, with the film strained to the substrate. Each crystal was relaxed beforehand in r²SCAN+rVV10 in VASP. The learned potential PET-MAD ranked its faces and endings, and with D3 chose the arrangement, and but for a ferromagnet set the film's thinning and inner displacements and each slab's far face, which DFT holds as they are. r²SCAN+rVV10 in our DFT code (PAW, 480 eV, dipole correction) relaxed up to 6 Å on each side of the interface, and the same atoms of each slab alone, for up to three pairs of endings. The values are those of the pair with the highest work of separation less what its two cuts cost in the potential. Band edges are those of the unstrained bulk crystals in HSE06, plus any spin–orbit shift from r²SCAN in VASP, lined up by the atoms' potentials in each slab's middle, and followed to the interface along any field there.", "check_against_measurements": {"summary": "The valence offsets were compared with published measurements on 103 pairs, whatever face was measured, and the conduction offsets on 40, many of them derived from measured gaps. They were 0.91 and 0.93 eV off (root mean square). Half of the valence offsets were within 0.38 eV, but 19 missed by over 1 eV, and the worst by 3.9 eV. Sorted afterwards, those with a face that is said to be made neutral by a partly filled plane, or with a warning of a field, did no better than predicting no change, and those with a gap of over 6 eV were about 1.2 eV off. The work and the dipole are unchecked. About a fifth of the library was added after this comparison: most of its magnets, ordered alloys and semimetals, every crystal of over 24 atoms, and those with Pr, Nd or a noble gas.", "properties": {"valence offset": {"bar": "missed, with a mean error in a change of 0.92 eV, against a bar of 0.35 and 1.76 for predicting no change", "least_change_taken_as_resolved": "0.95 eV"}, "conduction offset": {"bar": "missed, with a mean error in a change of 0.70 eV, against a bar of 0.35 and 1.42 for predicting no change", "least_change_taken_as_resolved": "0.95 eV"}}}, "known_limit": "Our DFT code often warns that a k-mesh, which is shifted off Γ, lacks the crystal's symmetry. For 107 bulk crystals with that warning, the HSE06 gaps were within 0.1 eV of VASP's. Its effect on the slabs is untested.", "warnings": ["Nothing tests whether the two crystals would react, or whether this interface could be grown. Other faces, endings or oxygen contents can give very different values."], "caution": "Some of these results are doubtful; see the notes after them.", "substrate": {"formula": "YPO4", "space_group": "I4_1/amd", "lattice_lengths_A": [6.861, 6.861, 6.022], "face": "(110)", "cells_in_the_ending": 1, "outer_planes_before_relaxing": "O₂, YP at 0.9 Å, O₂ at 1.7 Å, O₂ at 2.4 Å", "hse06_gap_eV": 7.87, "spin_orbit_coupling_included": true, "bare_ionisation_energy_eV": 8.97, "bare_electron_affinity_eV": 1.1}, "film": {"formula": "SnF4", "space_group": "I4/mmm", "lattice_lengths_A": [4.065, 4.065, 7.606], "face": "(001)", "cells_in_the_ending": 1, "outer_planes_before_relaxing": "F, SnF₂ at 1.9 Å", "hse06_gap_eV": 5.54, "spin_orbit_coupling_included": true, "bare_ionisation_energy_eV": 12.24, "bare_electron_affinity_eV": 6.7}, "fit": "5 cells of SnF₄(001) on 3 of YPO₄(110), with [110] along [001], in 87.6 Å² and 269 atoms; the film is strained by +4.8% and +1.3% in the plane and −0.6% along its normal", "values": {"valence_offset_eV": -1.76, "conduction_offset_eV": -4.09, "work_of_separation_J_per_m2": 0.6, "shortest_distance_across_A": 2.04, "interface_dipole_eV": 1.51, "alignment": "staggered (type II), with the lower conduction edge in SnF₄ and the higher valence edge in YPO₄"}, "standard_errors": {}, "definitions": {"valence_offset_eV": "The film's valence edge less the substrate's.", "conduction_offset_eV": "The film's conduction edge less the substrate's.", "work_of_separation_J_per_m2": "The energy to part the interface into two relaxed slabs, with the film still strained.", "shortest_distance_across_A": "The shortest distance between an atom of the substrate and one of the film.", "interface_dipole_eV": "How far joining raises the film's levels against the substrate's, from where a common vacuum level puts them."}, "search": ["the learned potential PET-MAD, with D3's dispersion, relaxed 32 placings, and has a work of separation of 0.53 J/m² for this one", "YPO₄ ends, before relaxing and in one cell of its face, in O₂, YP at 0.9 Å, O₂ at 1.7 Å, O₂ at 2.4 Å", "SnF₄ ends, before relaxing and in one cell of its face, in F, SnF₂ at 1.9 Å"], "other_endings": [], "bonding": "shortest distance across 2.04 Å (Sn–O, the film's atom first); contacts within 1.17 times their covalent radii and 0.7 Å of both atoms' shortest: Sn–O 2.3 per nm² at 2.04–2.06 Å, F–Y 5.7 per nm² at 2.22–2.34 Å", "structure": {"cell_A": [[3.175, 5.117, 0.0], [-13.954, 5.117, 0.0], [0.0, 0.0, 51.84]], "symbols": "O O Y P O O O O Y P O O O O Y P O O O O Y P O O O O Y P O O O O Y P O O O O Y P O O O O Y P O O O O Y P O O O O Y P O O O O Y P O O O O Y P O O O O Y P O O O O Y P O O O O Y P O O O O Y P O O O O Y P O O O O Y P O O O O Y P O O O O Y P O O O O Y P O O O O Y P O O O O Y P O O O O Y P O O F Sn F F F F Sn F F F F Sn F F F F Sn F F F F Sn F F F F Sn F F F F Sn F F F F Sn F F F F Sn F F F F Sn F F F F Sn F F F F Sn F F F F Sn F F F F Sn F F F F Sn F F F F Sn F F F F Sn F F F F Sn F F F F Sn F F F F Sn F F F F Sn F F F F Sn F F F F Sn F F F F Sn F F F F Sn F F F", "substrate_atoms": 144, "positions_from_the_learned_potential_A": [[-3.74, 6.37, 6.64], [-9.56, 8.97, 6.63], [-5.39, 5.11, 7.64], [-9.51, 7.67, 7.44], [-5.08, 7.4, 8.33], [-8.24, 7.95, 8.34], [-7.0, 5.46, 9.15], [-9.49, 4.77, 9.15], [-6.66, 7.68, 9.97], [-8.25, 5.12, 10.0], [-8.45, 6.38, 10.84], [-8.04, 3.85, 10.84], [-7.71, 8.97, 11.56], [-5.6, 6.38, 11.56], [-9.51, 7.67, 12.42], [-5.39, 5.12, 12.42], [-12.33, 4.75, 13.27], [-4.16, 5.48, 13.27], [-5.43, 8.04, 13.99], [-7.88, 7.31, 13.99], [-8.24, 5.12, 14.84], [-6.66, 7.67, 14.84], [-10.05, 3.82, 15.7], [-6.44, 6.41, 15.7], [-3.58, 6.41, 16.42], [-9.73, 8.94, 16.42], [-5.39, 5.12, 17.27], [-9.51, 7.67, 17.27], [-5.03, 7.31, 18.12], [-8.28, 8.04, 18.12], [-7.02, 5.48, 18.84], [-9.47, 4.75, 18.84], [-6.66, 7.67, 19.7], [-8.24, 5.12, 19.7], [-8.47, 6.37, 20.55], [-8.03, 3.85, 20.52], [-7.67, 8.94, 21.38], [-5.61, 6.43, 21.23], [-9.53, 7.66, 22.21], [-5.39, 5.16, 22.06], [-12.32, 4.7, 23.09], [-4.16, 5.53, 22.9], [-5.38, 8.21, 23.76], [-7.82, 7.32, 23.84], [-8.02, 5.14, 24.64], [-6.48, 7.54, 24.59], [-6.7, 8.57, 25.79], [-6.06, 6.2, 25.14], [-9.45, 6.37, 6.64], [-1.32, 3.86, 6.63], [-11.1, 5.11, 7.64], [-1.27, 2.56, 7.44], [-10.79, 7.4, 8.33], [0.0, 2.84, 8.34], [-12.71, 5.46, 9.15], [1.93, 4.77, 9.15], [1.59, 2.56, 9.97], [-0.0, 0.0, 10.0], [-0.21, 1.26, 10.84], [-10.57, 8.97, 10.84], [0.53, 3.85, 11.56], [-11.31, 6.38, 11.56], [-1.27, 2.56, 12.42], [-11.1, 5.12, 12.42], [-0.91, 4.75, 13.27], [-9.87, 5.48, 13.27], [-11.14, 8.04, 13.99], [0.36, 2.19, 13.99], [-0.0, 0.0, 14.84], [1.59, 2.56, 14.84], [1.37, 3.82, 15.7], [-12.15, 6.41, 15.7], [-9.29, 6.41, 16.42], [-1.49, 3.82, 16.42], [-11.1, 5.12, 17.27], [-1.27, 2.56, 17.27], [-10.74, 7.31, 18.12], [-0.04, 2.92, 18.12], [-12.73, 5.48, 18.84], [1.95, 4.75, 18.84], [1.59, 2.56, 19.7], [-0.0, 0.0, 19.7], [-0.21, 1.27, 20.54], [-10.56, 8.97, 20.54], [0.56, 3.83, 21.26], [-11.3, 6.33, 21.35], [-1.26, 2.54, 22.14], [-11.08, 5.09, 22.24], [-0.88, 4.74, 22.94], [-9.87, 5.48, 23.12], [-11.22, 7.99, 23.71], [0.29, 2.07, 23.72], [3.06, 5.05, 24.65], [1.47, 2.58, 24.59], [1.19, 3.88, 25.31], [-12.29, 6.51, 25.62], [-1.21, 1.25, 6.64], [-7.03, 3.86, 6.63], [0.32, 5.11, 7.64], [-3.8, 7.67, 7.44], [-2.54, 2.28, 8.33], [-5.71, 2.84, 8.34], [-1.29, 5.46, 9.15], [-3.78, 4.77, 9.15], [-4.12, 2.56, 9.97], [-2.54, 5.12, 10.0], [-2.74, 6.38, 10.84], [-2.33, 3.85, 10.84], [-5.18, 3.85, 11.56], [-3.07, 1.26, 11.56], [-3.8, 7.67, 12.42], [0.32, 5.12, 12.42], [-6.62, 4.75, 13.27], [1.55, 5.48, 13.27], [-2.89, 2.92, 13.99], [-5.35, 2.19, 13.99], [-2.53, 5.12, 14.84], [-4.12, 2.56, 14.84], [-4.34, 3.82, 15.7], [-0.73, 6.41, 15.7], [-1.05, 1.3, 16.42], [-7.2, 3.82, 16.42], [0.32, 5.12, 17.27], [-6.98, 2.56, 17.27], [-2.49, 2.19, 18.12], [-5.75, 2.92, 18.12], [-1.31, 5.48, 18.84], [-3.76, 4.75, 18.84], [-4.12, 2.56, 19.7], [-2.53, 5.12, 19.7], [-2.75, 6.39, 20.53], [-2.31, 3.86, 20.54], [-5.18, 3.9, 21.2], [-3.05, 1.24, 21.24], [-6.97, 2.6, 22.08], [0.36, 5.1, 22.11], [-6.65, 4.79, 22.88], [1.59, 5.45, 22.96], [-2.87, 2.94, 23.65], [-5.38, 2.29, 23.6], [-2.51, 5.18, 24.41], [-4.15, 2.65, 24.52], [-4.28, 3.96, 25.27], [-0.87, 6.51, 25.36], [-1.36, 0.94, 45.21], [-1.33, 0.93, 43.35], [0.7, 1.46, 43.39], [-1.78, 2.98, 43.39], [-1.36, 0.93, 41.46], [0.28, 3.48, 41.38], [0.27, 3.49, 39.5], [-1.76, 2.98, 39.5], [0.72, 1.44, 39.5], [0.27, 3.49, 37.61], [-1.31, 0.93, 37.61], [-1.31, 0.93, 35.72], [0.72, 1.44, 35.72], [-1.76, 2.98, 35.72], [-1.31, 0.93, 33.83], [0.27, 3.49, 33.83], [0.27, 3.49, 31.94], [-1.76, 2.98, 31.94], [0.72, 1.44, 31.94], [0.19, 3.53, 30.06], [-1.35, 0.85, 30.1], [-1.36, 0.91, 28.22], [0.56, 1.43, 28.02], [-1.81, 2.9, 28.37], [-1.29, 1.11, 26.29], [-6.3, 4.01, 45.21], [-6.28, 4.0, 43.35], [-4.25, 4.53, 43.39], [-6.73, 6.05, 43.39], [-6.31, 4.0, 41.46], [-4.67, 6.55, 41.38], [-4.67, 6.56, 39.5], [-6.7, 6.05, 39.5], [-4.23, 4.51, 39.5], [-4.67, 6.56, 37.61], [-6.26, 4.0, 37.61], [-6.26, 4.0, 35.72], [-4.23, 4.51, 35.72], [-6.7, 6.05, 35.72], [-6.26, 4.0, 33.83], [-4.67, 6.56, 33.83], [-4.67, 6.56, 31.94], [-6.7, 6.05, 31.94], [-4.23, 4.51, 31.94], [-4.63, 6.5, 30.05], [-6.18, 3.85, 29.86], [-6.32, 3.88, 27.97], [-4.24, 4.42, 28.0], [-6.45, 5.9, 27.96], [-6.75, 3.76, 26.06], [-2.24, 5.03, 45.21], [-2.22, 5.03, 43.35], [-0.18, 5.56, 43.39], [-2.67, 7.07, 43.39], [-2.25, 5.03, 41.46], [-3.79, 2.46, 41.38], [-3.79, 2.47, 39.5], [-2.64, 7.07, 39.5], [-0.17, 5.54, 39.5], [-3.79, 2.47, 37.61], [-2.2, 5.03, 37.61], [-2.2, 5.03, 35.72], [-0.17, 5.54, 35.72], [-2.64, 7.07, 35.72], [-2.2, 5.03, 33.83], [-3.79, 2.47, 33.83], [-3.79, 2.47, 31.94], [-2.64, 7.07, 31.94], [-0.17, 5.54, 31.94], [-3.8, 2.46, 30.05], [-2.28, 5.08, 30.14], [-2.22, 4.92, 28.27], [-0.23, 5.53, 28.17], [-2.69, 6.89, 27.86], [-1.96, 4.45, 26.43], [-11.25, 7.08, 45.21], [-11.22, 7.07, 43.35], [-9.19, 7.6, 43.39], [2.28, 4.0, 43.39], [-11.25, 7.07, 41.46], [-9.62, 9.62, 41.38], [-9.62, 9.63, 39.5], [2.3, 4.0, 39.5], [-9.18, 7.58, 39.5], [-9.62, 9.63, 37.61], [-11.21, 7.07, 37.61], [-11.21, 7.07, 35.72], [-9.18, 7.58, 35.72], [2.3, 4.0, 35.72], [-11.21, 7.07, 33.83], [-9.62, 9.63, 33.83], [-9.62, 9.63, 31.94], [2.3, 4.0, 31.94], [-9.18, 7.58, 31.94], [-9.64, 9.68, 30.07], [-11.35, 7.0, 29.49], [-11.28, 7.1, 27.59], [-9.32, 7.78, 28.23], [2.06, 4.04, 27.99], [-10.34, 8.22, 26.16], [-7.19, 8.1, 45.21], [-7.16, 8.1, 43.35], [-8.31, 3.51, 43.39], [-10.79, 5.03, 43.39], [-7.19, 8.1, 41.46], [-8.73, 5.53, 41.38], [-8.73, 5.54, 39.5], [-10.76, 5.03, 39.5], [-8.29, 3.49, 39.5], [-8.73, 5.54, 37.61], [-7.15, 8.1, 37.61], [-7.15, 8.1, 35.72], [-8.29, 3.49, 35.72], [-10.76, 5.03, 35.72], [-7.15, 8.1, 33.83], [-8.73, 5.54, 33.83], [-8.73, 5.54, 31.94], [-10.76, 5.03, 31.94], [-8.29, 3.49, 31.94], [-8.69, 5.52, 30.06], [-7.14, 8.11, 29.46], [-7.31, 7.87, 27.59], [-8.28, 3.41, 28.0], [-10.81, 5.13, 27.49], [-8.34, 6.38, 26.43]], "relaxed_positions_A": [[-3.74, 6.37, 6.64], [-9.56, 8.97, 6.63], [-5.39, 5.11, 7.64], [-9.51, 7.67, 7.44], [-5.08, 7.4, 8.33], [-8.24, 7.95, 8.34], [-7.0, 5.46, 9.15], [-9.49, 4.77, 9.15], [-6.66, 7.68, 9.97], [-8.25, 5.12, 10.0], [-8.45, 6.38, 10.84], [-8.04, 3.85, 10.84], [-7.71, 8.97, 11.56], [-5.6, 6.38, 11.56], [-9.51, 7.67, 12.42], [-5.39, 5.12, 12.42], [-12.33, 4.75, 13.27], [-4.16, 5.48, 13.27], [-5.43, 8.04, 13.99], [-7.88, 7.31, 13.99], [-8.24, 5.12, 14.84], [-6.66, 7.67, 14.84], [-10.05, 3.82, 15.7], [-6.44, 6.41, 15.7], [-3.58, 6.41, 16.42], [-9.73, 8.94, 16.42], [-5.39, 5.12, 17.27], [-9.51, 7.67, 17.27], [-5.03, 7.31, 18.12], [-8.28, 8.04, 18.12], [-7.02, 5.48, 18.84], [-9.47, 4.75, 18.84], [-6.66, 7.67, 19.7], [-8.24, 5.12, 19.7], [-8.47, 6.37, 20.56], [-8.03, 3.85, 20.53], [-7.68, 8.97, 21.38], [-5.63, 6.43, 21.25], [-9.51, 7.67, 22.19], [-5.4, 5.15, 22.07], [-12.31, 4.72, 23.12], [-4.16, 5.53, 22.89], [-5.38, 8.19, 23.75], [-7.8, 7.31, 23.76], [-8.06, 5.14, 24.61], [-6.5, 7.53, 24.57], [-6.76, 8.6, 25.73], [-6.12, 6.22, 25.19], [-9.45, 6.37, 6.64], [-1.32, 3.86, 6.63], [-11.1, 5.11, 7.64], [-1.27, 2.56, 7.44], [-10.79, 7.4, 8.33], [0.0, 2.84, 8.34], [-12.71, 5.46, 9.15], [1.93, 4.77, 9.15], [1.59, 2.56, 9.97], [-0.0, 0.0, 10.0], [-0.21, 1.26, 10.84], [-10.57, 8.97, 10.84], [0.53, 3.85, 11.56], [-11.31, 6.38, 11.56], [-1.27, 2.56, 12.42], [-11.1, 5.12, 12.42], [-0.91, 4.75, 13.27], [-9.87, 5.48, 13.27], [-11.14, 8.04, 13.99], [0.36, 2.19, 13.99], [0.0, 0.0, 14.84], [1.59, 2.56, 14.84], [1.37, 3.82, 15.7], [-12.15, 6.41, 15.7], [-9.29, 6.41, 16.42], [-1.49, 3.82, 16.42], [-11.1, 5.12, 17.27], [-1.27, 2.56, 17.27], [-10.74, 7.31, 18.12], [-0.04, 2.92, 18.12], [-12.73, 5.48, 18.84], [1.95, 4.75, 18.84], [1.59, 2.56, 19.7], [0.0, 0.0, 19.7], [-0.21, 1.27, 20.54], [-10.55, 8.97, 20.56], [0.57, 3.81, 21.29], [-11.32, 6.36, 21.38], [-1.26, 2.53, 22.14], [-11.09, 5.11, 22.25], [-0.86, 4.72, 22.97], [-9.86, 5.5, 23.12], [-11.2, 8.01, 23.75], [0.35, 2.01, 23.82], [3.06, 5.04, 24.66], [1.5, 2.63, 24.62], [1.15, 3.94, 25.27], [-12.13, 6.65, 25.73], [-1.21, 1.25, 6.64], [-7.03, 3.86, 6.63], [0.32, 5.11, 7.64], [-3.8, 7.67, 7.44], [-2.54, 2.28, 8.33], [-5.71, 2.84, 8.34], [-1.29, 5.46, 9.15], [-3.78, 4.77, 9.15], [-4.12, 2.56, 9.97], [-2.54, 5.12, 10.0], [-2.74, 6.38, 10.84], [-2.33, 3.85, 10.84], [-5.18, 3.85, 11.56], [-3.07, 1.26, 11.56], [-3.8, 7.67, 12.42], [0.32, 5.12, 12.42], [-6.62, 4.75, 13.27], [1.55, 5.48, 13.27], [-2.89, 2.92, 13.99], [-5.35, 2.19, 13.99], [-2.53, 5.12, 14.84], [-4.12, 2.56, 14.84], [-4.34, 3.82, 15.7], [-0.73, 6.41, 15.7], [-1.05, 1.3, 16.42], [-7.2, 3.82, 16.42], [0.32, 5.12, 17.27], [-6.98, 2.56, 17.27], [-2.49, 2.19, 18.12], [-5.75, 2.92, 18.12], [-1.31, 5.48, 18.84], [-3.76, 4.75, 18.84], [-4.12, 2.56, 19.7], [-2.53, 5.12, 19.7], [-2.75, 6.39, 20.54], [-2.31, 3.86, 20.56], [-5.18, 3.9, 21.2], [-3.05, 1.23, 21.26], [-6.97, 2.6, 22.08], [0.36, 5.09, 22.11], [-6.64, 4.78, 22.89], [1.61, 5.46, 22.94], [-2.84, 2.89, 23.68], [-5.36, 2.28, 23.58], [-2.52, 5.19, 24.39], [-4.15, 2.66, 24.53], [-4.3, 3.99, 25.23], [-0.94, 6.54, 25.41], [-1.52, 0.88, 45.1], [-1.49, 0.88, 43.24], [0.54, 1.41, 43.28], [-1.94, 2.92, 43.28], [-1.52, 0.88, 41.35], [0.11, 3.42, 41.28], [0.11, 3.43, 39.39], [-1.92, 2.92, 39.4], [0.55, 1.39, 39.39], [0.11, 3.43, 37.5], [-1.48, 0.88, 37.51], [-1.48, 0.88, 35.61], [0.55, 1.39, 35.62], [-1.92, 2.92, 35.61], [-1.48, 0.88, 33.72], [0.11, 3.43, 33.73], [0.11, 3.43, 31.83], [-1.92, 2.92, 31.84], [0.55, 1.39, 31.83], [0.06, 3.45, 29.96], [-1.52, 0.81, 30.04], [-1.47, 0.88, 28.16], [0.46, 1.32, 28.0], [-1.97, 2.87, 28.31], [-1.33, 1.14, 26.22], [-6.47, 3.95, 45.1], [-6.44, 3.95, 43.24], [-4.41, 4.48, 43.28], [-6.89, 5.99, 43.28], [-6.47, 3.95, 41.35], [-4.83, 6.49, 41.28], [-4.84, 6.5, 39.39], [-6.87, 5.99, 39.4], [-4.39, 4.46, 39.39], [-4.84, 6.5, 37.5], [-6.42, 3.95, 37.51], [-6.42, 3.94, 35.61], [-4.39, 4.46, 35.62], [-6.87, 5.99, 35.61], [-6.42, 3.95, 33.72], [-4.84, 6.5, 33.73], [-4.84, 6.5, 31.83], [-6.87, 5.99, 31.84], [-4.39, 4.46, 31.83], [-4.79, 6.47, 29.95], [-6.31, 3.83, 29.83], [-6.41, 3.91, 27.95], [-4.33, 4.41, 27.96], [-6.64, 5.93, 27.91], [-6.8, 3.78, 26.04], [-2.41, 4.97, 45.1], [-2.38, 4.97, 43.24], [-0.35, 5.5, 43.28], [-2.83, 7.02, 43.28], [-2.41, 4.97, 41.35], [-3.95, 2.4, 41.28], [-3.95, 2.41, 39.39], [-2.81, 7.01, 39.4], [-0.33, 5.48, 39.39], [-3.95, 2.41, 37.5], [-2.36, 4.97, 37.51], [-2.36, 4.97, 35.61], [-0.33, 5.48, 35.62], [-2.81, 7.01, 35.61], [-2.36, 4.97, 33.72], [-3.95, 2.41, 33.73], [-3.95, 2.41, 31.83], [-2.81, 7.01, 31.84], [-0.33, 5.48, 31.83], [-3.97, 2.39, 29.95], [-2.4, 5.04, 30.08], [-2.31, 4.92, 28.21], [-0.34, 5.54, 28.12], [-2.79, 6.89, 27.82], [-1.98, 4.41, 26.4], [-11.41, 7.02, 45.1], [-11.39, 7.02, 43.24], [-9.36, 7.55, 43.28], [2.12, 3.95, 43.28], [-11.42, 7.02, 41.35], [-9.78, 9.56, 41.28], [-9.78, 9.57, 39.39], [2.14, 3.94, 39.4], [-9.34, 7.53, 39.39], [-9.78, 9.57, 37.5], [-11.37, 7.02, 37.51], [-11.37, 7.01, 35.61], [-9.34, 7.53, 35.62], [2.14, 3.94, 35.61], [-11.37, 7.02, 33.72], [-9.78, 9.57, 33.73], [-9.78, 9.57, 31.83], [2.14, 3.94, 31.84], [-9.34, 7.53, 31.83], [-9.81, 9.6, 29.96], [-11.44, 6.98, 29.4], [-11.25, 7.16, 27.52], [-9.35, 7.67, 28.22], [1.9, 3.99, 27.96], [-10.31, 8.59, 26.23], [-7.35, 8.04, 45.1], [-7.33, 8.04, 43.24], [-8.47, 3.45, 43.28], [-10.95, 4.97, 43.28], [-7.36, 8.04, 41.35], [-8.9, 5.47, 41.28], [-8.9, 5.48, 39.39], [-10.93, 4.97, 39.4], [-8.45, 3.43, 39.39], [-8.9, 5.48, 37.5], [-7.31, 8.04, 37.51], [-7.31, 8.04, 35.61], [-8.45, 3.43, 35.62], [-10.93, 4.97, 35.61], [-7.31, 8.04, 33.72], [-8.9, 5.48, 33.73], [-8.9, 5.48, 31.83], [-10.93, 4.97, 31.84], [-8.45, 3.43, 31.83], [-8.83, 5.47, 29.96], [-7.18, 8.11, 29.42], [-7.42, 7.97, 27.55], [-8.35, 3.41, 27.94], [-10.9, 5.06, 27.53], [-8.49, 6.54, 26.32]], "largest_force_eV_per_A": 0.071}, "notes_on_the_results": {"warnings": ["In the slab of SnF₄, the elements' potentials have shifted from the bulk's by amounts that differ by 0.30 eV, and their mean places its edges.", "The interface has rearranged, moving an atom of F in SnF₄ by 1.9 Å. The work includes that, and another search could end elsewhere."]}, "run_times": ["structure search with the learned potential PET-MAD and D3 (269 atoms): 1,201 s on 16 vCPUs (AMD EPYC).", "r²SCAN+rVV10 potentials and edges of a bulk crystal in our DFT code, 2 runs (5 to 12 atoms): 5 to 15 s each on 16 vCPUs (AMD EPYC, Intel Xeon).", "HSE06 band edges of a bulk crystal in our DFT code, 2 runs (5 to 12 atoms): 6 to 9 s each on 16 vCPUs (AMD EPYC).", "r²SCAN+rVV10 relaxation of a slab in our DFT code, 3 runs (125 to 269 atoms): 147 to 2,103 s each on 16 vCPUs (AMD EPYC).", "r²SCAN+rVV10 single point of a slab in our DFT code, 3 runs (125 to 269 atoms): 65 to 308 s each on 16 vCPUs (AMD EPYC, Intel Xeon)."]}